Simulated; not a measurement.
{"formula": "TlEu2Se3", "space_group": "Immm", "property": "magnetic ground state among collinear orders", "method": {"name": "r²SCAN+rVV10", "program": "dft", "known_error": "On compounds whose moments are Eu's in our tests, it told rightly whether a magnet has a net moment or is an antiferromagnet in 40 of 65, gave a net moment to 25 of the 51 antiferromagnets, and gave moments to all 6 that have no magnetic order. Its competing phases and elements may have used any of our builds. Put on one zero, their energies agreed within 0.13 meV per atom in nine of ten, but about one magnetic run in fifty ended in another state."}, "notes": ["The moments are spins alone, and a site's is that within a sphere whose radius is about 0.4 of its atom's shortest bond.", "A label such as Se1 counts that element's sites, in the structure's order.", "The values with spin–orbit coupling rest on a further run, with no atom moved and the spins started along c. All the others leave it out.", "The polarisation is averaged over about 0.1 eV.", "Eu's filled 4f levels lie too high, and can add states of one spin at the Fermi level, so the polarisation may be far too large.", "r²SCAN puts Eu's filled 4f levels too high, which narrows the gap of a compound of divalent Eu or closes it, and its volume can be 5% too small."], "caution": "Some of these results are doubtful; see the notes after them.", "values": {"magnetic_order": "ferromagnetic", "kind_of_order_is_decided_in_this_method": false, "net_moment_μB_per_formula_unit": 13.24, "magnetisation_T": 0.89, "site_moments_μB": {"Eu": 6.63, "Se1": -0.09, "Se2": -0.08}, "spin_polarisation_at_fermi_level_percent": 86, "with_spin_orbit": {"sizes_of_spin_moments_μB": {"Eu": 6.59, "Se": 0.11}, "net_spin_moment_μB_per_formula_unit": 12.97}, "without_it_on_the_same_k_points": {"sizes_of_spin_moments_μB": {"Eu": 6.61, "Se": 0.11}, "net_spin_moment_μB_per_formula_unit": 13.0}, "list_of_orders": [{"order": "parallel spins", "energy_meV_per_magnetic_atom": 0}, {"order": "spins opposed in none of the Eu–Eu pairs at 4.33 Å, 2/5 at 4.36 Å, all at 6.03 Å and none at 6.14 Å", "energy_meV_per_magnetic_atom": 3.1}, {"order": "spins opposed in none of the Eu–Eu pairs at 4.33 Å, 1/5 at 4.36 Å, none at 6.03 Å and all at 6.14 Å", "energy_meV_per_magnetic_atom": 3.8}, {"order": "spins opposed in none of the Eu–Eu pairs at 4.33 Å, 3/5 at 4.36 Å, all at 6.03 Å and all at 6.14 Å", "energy_meV_per_magnetic_atom": 7.5}]}, "structure": {"cell": {"a": 4.326, "b": 6.03, "c": 13.277}, "sites": [["Tl", "2a", 0, 0, 0], ["Eu", "4i", 0, 0, 0.3359], ["Se", "2d", 0.5, 0, 0.5], ["Se", "4j", 0.5, 0, 0.1831]], "relaxed_in": "r²SCAN+rVV10", "starting_structure": "a guess, made by putting other elements into another crystal's structure, and relaxing or resizing it with learned potentials"}, "ground_state": {"method": "r²SCAN+rVV10", "program": "dft", "energy_above_hull_meV_per_atom": 5}, "notes_on_the_results": {"notes": ["By their coarse meshes of k-points, the list's energies can be several meV off.", "The magnetic order is undecided, since the lowest states are too close to rank with confidence. One of them has opposed spins and no net moment, and the values are for another. The pairs that Se bridges at over 140° are Eu–Se–Eu at 6.03 Å (170°) and 6.14 Å (180°).", "This is the lowest state found from ten collinear starts. The list's distances and energies, per Eu, are from rougher runs with fewer k-points, on the structure relaxed from parallel spins. With the two compared states relaxed and with the full k-points, the best other state lies 2.8 meV per Eu higher. The list leaves out further states, from +8.6 up.", "It isn't a half-metal: the minority spin has a gap of 1.67 eV, but the Fermi level lies 0.26 eV below it.", "r²SCAN+rVV10 can choose the wrong magnetic order in a metal."]}}